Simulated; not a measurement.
{"property": "how strain changes a point defect's energies", "host": "wurtzite AlN", "formula": "AlN", "defect": "C on a site of N paired with Si on a site of Al", "symbol": "C_N–Si_Al", "method": "Plane-wave PAW DFT, in a supercell of 300 sites with one k-point at Γ, Gaussian smearing of 0.01 eV and no symmetry, at 0 K and without vibrations, dispersion or spin–orbit coupling. Each charge starts from its own lowest site, structure and spin, which a search of many sites, rebonded shapes and random moves had found in r²SCAN and HSE06, without strain and with an older build. HSE06 relaxed the atoms to 0.005 eV/Å without strain, and to 0.01 at each strain of the series. DD-r²SCAN and r²SCAN each moved the atoms again, without strain. Each method has its own lattice and elastic constants, and its cutoff's middle is 510 eV in HSE06, 570 eV in DD-r²SCAN and 570 eV in r²SCAN. DD-r²SCAN is a dielectric-dependent global hybrid on r²SCAN, whose 23.6% of exact exchange is the inverse of r²SCAN's optical permittivity. G₀W₀ gives only the slope of the host's gap, on r²SCAN's orbitals and lattice and among 6×6×2 k-points, and warned that its gap or screening isn't converged. Each relaxed cell was searched for lower electronic states, with an open shell's net spin held. A strained one starts from the unstrained structure and magnetic order, so another form may come lower under strain. Dipoles come from the stress less the perfect supercell's, averaged over the defect's own symmetry. Charged formation energies have Kumagai and Oba's correction, with r²SCAN's static permittivity and its slope in the strain. Their dipoles take the band edge's own slope, in place of the program's estimated offset.", "known_error": "Against measurements, and as a share of their mean size, HSE06 missed the volumes of 12 dopants in Si, Ge, GaAs and diamond by 20% on average, the pressure shifts of 16 levels in Si, Ge, GaAs and InP by 19%, and the traceless dipoles of 6 defects in Si and diamond by 26%, with every clear sign right. Most of those levels' shifts are largely the band's own. No other host was checked, and so no oxide or nitride.", "definitions": "Strain and stress are positive in tension. The conventional cell's a lies along x and its b in the plane of x and y, and tensors are listed as xx, yy, zz, yz, xz and xy. The elastic dipole is minus the formation energy's slope in the strain, with the atoms' chemical potentials fixed. The relaxation volume is that energy's slope in the pressure, where 1 Å³ is 6.24 meV/GPa. It's the crystal's change of volume at a fixed number of sites. An atom's listed neighbours are only its nearest, and may leave out bonds that are over about a tenth longer. A charged defect's values depend on where its electrons go, and have the Fermi level tied to the valence band's top unless they name the conduction band. Where a strain splits either edge, dipoles and slopes take its mean, while the series takes the highest valence state and the lowest conduction one. Under biaxial strain the crystal is a film on the named plane with a free face, and under uniaxial stress a bar along the named direction with free sides, both by linear elasticity. Slopes are for the printed orientation under each equivalent plane or direction. The series takes at each sign the one that lowers the energy most, as if the defect could turn. Each charge is oriented and turned by itself, so the difference of two charges' printed slopes needn't be a level's. The values hold only for the printed form and its copies under the host's symmetry. Any form on an unlike site or along an unlike bond (basal instead of along c, or the reverse) wasn't strained, though it can lie close in energy and have slopes of the other sign.", "notes": ["At the charge +2: In the search this pair lay above its separated parts at every Fermi level, so it isn't bound, and would last only while they can't move."], "host_crystal": {"space_group": "P6_3mc", "a_b_c_Å": {"HSE06": [3.105, 3.105, 4.968], "DD-r²SCAN": [3.094, 3.094, 4.951], "r²SCAN": [3.107, 3.107, 4.979]}, "volume_per_atom_Å3": {"HSE06": 10.37, "DD-r²SCAN": 10.26, "r²SCAN": 10.41}, "bulk_modulus_GPa": {"HSE06": 212, "DD-r²SCAN": 220, "r²SCAN": 210}, "elastic_constants_in_HSE06_GPa": {"C11": 406, "C12": 140, "C13": 110, "C33": 381, "C44": 123, "C66": 133}, "band_gap_eV": {"HSE06": 5.62, "DD-r²SCAN": 6.79, "r²SCAN": 4.91}, "gap_under_pressure_meV_per_GPa": {"HSE06": 43.7, "DD-r²SCAN": 43.8, "r²SCAN": 42.1, "G₀W₀": 47.5}, "dipole_to_add_per_unit_charge_for_the_conduction_band_in_HSE06_eV": [12.2, 12.2, 4.4, 0.0, 0.0, 0.0]}, "states": [{"charge": 2, "net_spin_μB": 2, "structure_in_HSE06": {"point_group_within_0.04_Å": "m", "in_words": "One Si has 3 N at 1.75 to 1.76 Å and 1 C at 1.86 Å, and lies 0.16 Å from a site of Al, which in the perfect crystal has 4 neighbours at a mean 1.89 Å. One C has 1 Si at 1.86 Å and 3 Al at 2.11 to 2.18 Å, and lies 0.19 Å from a site of N, which in the perfect crystal has 4 neighbours at a mean 1.89 Å. The largest moments, in μB, are 1.01 on C.", "nearest_atoms_Å": ["Si 0.00 -0.88 0.29", "C 0.00 0.88 -0.29", "N 1.47 -1.63 -0.31", "N -1.47 -1.63 -0.31", "N 0.00 -0.78 2.06", "Al 1.66 2.06 0.26", "Al -1.66 2.06 0.26", "Al 0.00 1.09 -2.46"]}, "Bader_charges_and_volumes_in_HSE06": "Si +3.09 e and 3.5 Å³; C -1.90 e and 17.6 Å³; the perfect host's Al +2.48 e and 3.7 Å³; the perfect host's N -2.48 e and 17.0 Å³", "elastic_dipole_eV": {"HSE06": [-6.2, 0.8, 12.0, -2.5, 0.0, 0.0], "DD-r²SCAN": [-6.2, 1.1, 12.5, -2.6, 0.0, 0.0], "r²SCAN": [-6.3, 0.7, 12.1, -2.4, 0.0, 0.0]}, "relaxation_volume_Å3": {"HSE06": 2.2, "DD-r²SCAN": 2.3, "r²SCAN": 2.1}, "relaxation_volume_with_the_Fermi_level_at_the_conduction_band_Å3": {"HSE06": 16.2, "DD-r²SCAN": 16.3, "r²SCAN": 15.6}, "slopes_of_the_formation_energy": {"meV_per_%_of_biaxial_strain": {"(0 0 1)": {"HSE06": 124, "DD-r²SCAN": 122, "r²SCAN": 123}}, "meV_per_%_of_strain_under_uniaxial_stress": {"[1 0 0]": {"HSE06": 90, "DD-r²SCAN": 91, "r²SCAN": 89}, "[1 1 0], [0 1 0]": {"HSE06": 21, "DD-r²SCAN": 20, "r²SCAN": 22}}}}, {"charge": 1, "net_spin_μB": 1, "structure_in_HSE06": {"point_group_within_0.04_Å": "m", "in_words": "One Si has 3 N at 1.78 Å and 1 C at 1.82 Å, and lies on a site of Al, which in the perfect crystal has 4 neighbours at a mean 1.89 Å. One C has 1 Si at 1.82 Å and 3 Al at 1.99 to 2.10 Å, and lies 0.15 Å from a site of N, which in the perfect crystal has 4 neighbours at a mean 1.89 Å. The largest moments, in μB, are 0.49 on C.", "nearest_atoms_Å": ["Si 0.00 -0.87 0.27", "C 0.00 0.87 -0.26", "N 1.47 -1.69 -0.32", "N 0.00 -0.84 2.05", "N -1.47 -1.69 -0.32", "Al 1.63 1.90 0.21", "Al -1.63 1.90 0.21", "Al 0.00 1.03 -2.36"]}, "Bader_charges_and_volumes_in_HSE06": "Si +3.08 e and 3.5 Å³; C -2.45 e and 18.3 Å³", "elastic_dipole_eV": {"HSE06": [-1.4, -0.8, 3.4, -2.4, 0.0, 0.0], "DD-r²SCAN": [-1.4, -0.7, 3.7, -2.5, 0.0, 0.0], "r²SCAN": [-1.2, -0.7, 3.5, -2.4, 0.0, 0.0]}, "relaxation_volume_Å3": {"HSE06": 0.5, "DD-r²SCAN": 0.5, "r²SCAN": 0.6}, "relaxation_volume_with_the_Fermi_level_at_the_conduction_band_Å3": {"HSE06": 7.5, "DD-r²SCAN": 7.5, "r²SCAN": 7.3}, "slopes_of_the_formation_energy": {"meV_per_%_of_biaxial_strain": {"(0 0 1)": {"HSE06": 42, "DD-r²SCAN": 42, "r²SCAN": 38}}, "meV_per_%_of_strain_under_uniaxial_stress": {"[1 0 0]": {"HSE06": 19, "DD-r²SCAN": 19, "r²SCAN": 17}, "[1 1 0], [0 1 0]": {"HSE06": 13, "DD-r²SCAN": 13, "r²SCAN": 12}}}}, {"charge": 0, "net_spin_μB": 0, "structure_in_HSE06": {"point_group_within_0.1_Å": "m", "in_words": "One Si has 1 C at 1.78 Å and 3 N at 1.80 to 1.81 Å, and lies on a site of Al, which in the perfect crystal has 4 neighbours at a mean 1.89 Å. One C has 1 Si at 1.78 Å and 3 Al at 1.93 to 1.95 Å, and lies on a site of N, which in the perfect crystal has 4 neighbours at a mean 1.89 Å.", "nearest_atoms_Å": ["Si 0.00 -0.85 0.28", "C 0.00 0.85 -0.27", "N 1.47 -1.73 -0.28", "N 0.00 -0.89 2.08", "N -1.47 -1.73 -0.28", "Al 1.56 1.83 0.28", "Al -1.56 1.83 0.28", "Al 0.00 0.93 -2.22"]}, "Bader_charges_and_volumes_in_HSE06": "Si +3.06 e and 3.6 Å³; C -3.02 e and 19.1 Å³", "elastic_dipole_eV": {"HSE06": [-0.4, 0.6, 0.3, -0.4, 0.0, 0.0], "DD-r²SCAN": [-0.3, 0.7, 0.4, -0.4, 0.0, 0.0], "r²SCAN": [-0.3, 0.6, 0.4, -0.4, 0.0, 0.0]}, "relaxation_volume_Å3": {"HSE06": 0.1, "DD-r²SCAN": 0.2, "r²SCAN": 0.2}, "slopes_of_the_formation_energy": {"meV_per_%_of_biaxial_strain": {"(0 0 1)": {"HSE06": 0, "DD-r²SCAN": -1, "r²SCAN": -1}}, "meV_per_%_of_strain_under_uniaxial_stress": {"[1 0 0]": {"HSE06": 6, "DD-r²SCAN": 6, "r²SCAN": 6}, "[1 1 0], [0 1 0]": {"HSE06": -3, "DD-r²SCAN": -4, "r²SCAN": -3}}}}], "levels": [{"transition": "(+2/+1)", "notes": ["In r²SCAN it lies outside the gap."], "above_the_valence_band_eV": {"HSE06": 0.05, "DD-r²SCAN": 0.5, "r²SCAN": -0.37}, "growth_of_its_distance_from_the_valence_band_meV_per_GPa": {"HSE06": -11, "DD-r²SCAN": -11, "r²SCAN": -10}, "growth_of_its_distance_from_the_conduction_band_meV_per_GPa": {"HSE06": 54, "DD-r²SCAN": 55, "r²SCAN": 52}}, {"transition": "(+1/0)", "above_the_valence_band_eV": {"HSE06": 0.94, "DD-r²SCAN": 1.48, "r²SCAN": 0.5}, "growth_of_its_distance_from_the_valence_band_meV_per_GPa": {"HSE06": -2, "DD-r²SCAN": -2, "r²SCAN": -2}, "growth_of_its_distance_from_the_conduction_band_meV_per_GPa": {"HSE06": 46, "DD-r²SCAN": 46, "r²SCAN": 44}}], "agreement_of_the_methods": "Each of the defect's volumes and slopes has 3 methods. Of the 12 that aren't close to zero, they agree on every sign, and their range is a median 6% of the largest size. They agree on the order of the charges' volumes.", "series_in_HSE06": {"hydrostatic_pressure": {"volume_change_%": [-1.5, 0.0, 1.5], "pressure_GPa": [3.27, 0.0, -3.08], "band_gap_eV": [5.761, 5.623, 5.485], "charge_+2": {"change_in_formation_energy_meV": [43, 0, -43], "the_same_at_the_conduction_band_meV": [320, 0, -318], "mean_distance_from_Si_to_its_3_nearest_N_Å": [1.751, 1.758, 1.765], "mean_distance_from_C_to_its_1_nearest_Si_Å": [1.851, 1.858, 1.864]}, "charge_+1": {"change_in_formation_energy_meV": [9, 0, -9], "the_same_at_the_conduction_band_meV": [148, 0, -147], "mean_distance_from_Si_to_its_3_nearest_N_Å": [1.772, 1.779, 1.786], "mean_distance_from_C_to_its_1_nearest_Si_Å": [1.816, 1.823, 1.831]}, "charge_0": {"change_in_formation_energy_meV": [3, 0, -3], "mean_distance_from_Si_to_its_1_nearest_C_Å": [1.771, 1.778, 1.785], "mean_distance_from_C_to_its_1_nearest_Si_Å": [1.771, 1.778, 1.785]}, "(+2/+1)_above_the_valence_band_eV": [0.015, 0.049, 0.082], "(+1/0)_above_the_valence_band_eV": [0.93, 0.937, 0.943]}, "biaxial_strain_on_(0 0 1)": {"strain_%": [-2.0, -1.0, 0.0, 1.0, 2.0], "stress_GPa": [-10.51, -5.05, 0.0, 4.65, 8.92], "volume_change_per_unit_strain": 1.42, "band_gap_eV": [6.014, 5.84, 5.623, 5.405, 5.189], "rise_of_the_valence_top_beyond_its_mean_slope_meV": [28, -2, 0, -4, -15], "charge_+2": {"change_in_formation_energy_meV": [-205, -131, 0, 112, 204], "the_same_at_the_conduction_band_meV": [578, 304, 0, -324, -664], "mean_distance_from_Si_to_its_3_nearest_N_Å": [1.746, 1.752, 1.758, 1.764, 1.769], "mean_distance_from_C_to_its_1_nearest_Si_Å": [1.84, 1.849, 1.858, 1.866, 1.875]}, "charge_+1": {"change_in_formation_energy_meV": [-50, -42, 0, 39, 75], "the_same_at_the_conduction_band_meV": [342, 175, 0, -179, -359], "mean_distance_from_Si_to_its_3_nearest_N_Å": [1.766, 1.772, 1.779, 1.785, 1.792], "mean_distance_from_C_to_its_1_nearest_Si_Å": [1.805, 1.814, 1.823, 1.833, 1.843]}, "charge_0": {"change_in_formation_energy_meV": [2, 1, 0, 0, 1], "mean_distance_from_Si_to_its_1_nearest_C_Å": [1.76, 1.769, 1.778, 1.787, 1.797], "mean_distance_from_C_to_its_1_nearest_Si_Å": [1.76, 1.769, 1.778, 1.787, 1.797]}, "(+2/+1)_above_the_valence_band_eV": [0.204, 0.137, 0.049, -0.024, -0.08], "notes": ["At +1% and +2%, (+2/+1) lies in the valence band, so the charge +2 isn't stable in the gap there, though the supercell holds it."], "(+1/0)_above_the_valence_band_eV": [0.989, 0.98, 0.937, 0.898, 0.863]}, "uniaxial_stress_along_[1 0 0]_unless_another_is_named": {"strain_%": [-1.0, 0.0, 1.0], "stress_GPa": [-3.53, 0.0, 3.35], "volume_change_per_unit_strain": 0.51, "band_gap_eV": [5.698, 5.623, 5.544], "charge_+2": {"direction": ["[1 0 0]", null, "[1 1 0]"], "change_in_formation_energy_meV": [-93, 0, 18], "the_same_at_the_conduction_band_meV": [58, 0, -139], "mean_distance_from_Si_to_its_3_nearest_N_Å": [1.755, 1.758, 1.759], "mean_distance_from_C_to_its_1_nearest_Si_Å": [1.857, 1.858, 1.862]}, "charge_+1": {"direction": ["[1 0 0]", null, "[1 1 0]"], "change_in_formation_energy_meV": [-18, 0, 12], "the_same_at_the_conduction_band_meV": [57, 0, -67], "mean_distance_from_Si_to_its_3_nearest_N_Å": [1.775, 1.779, 1.781], "mean_distance_from_C_to_its_1_nearest_Si_Å": [1.822, 1.823, 1.828]}, "charge_0": {"direction": ["[1 0 0]", null, "[1 1 0]"], "change_in_formation_energy_meV": [-6, 0, -3], "mean_distance_from_Si_to_its_1_nearest_C_Å": [1.777, 1.778, 1.782], "mean_distance_from_C_to_its_1_nearest_Si_Å": [1.777, 1.778, 1.782]}, "(+2/+1)_above_the_valence_band_eV": [0.124, 0.049, 0.043], "(+1/0)_above_the_valence_band_eV": [0.949, 0.937, 0.922]}}, "run_times": ["HSE06 relaxation and search for lower states of the perfect supercell, in the DFT code (300 atoms): 30 s on one H100.", "HSE06 relaxation and search for lower states, in the DFT code, 3 runs (300 atoms): 33 to 53 s each on one H100.", "HSE06 relaxations and searches for lower states under strain of the perfect supercell, in the DFT code, 4 runs (300 atoms): 50 to 97 s each on one H200.", "HSE06 relaxations and searches for lower states under strain, in the DFT code, 3 runs (300 atoms): 209 to 236 s each on one H100.", "DD-r²SCAN relaxation and search for lower states of the perfect supercell, in the DFT code (300 atoms): 43 s on one H200.", "DD-r²SCAN relaxation and search for lower states, in the DFT code, 3 runs (300 atoms): 44 to 53 s each on one H100.", "r²SCAN relaxation and search for lower states of the perfect supercell, in the DFT code (300 atoms): 66 s on 16 vCPUs (AMD EPYC).", "r²SCAN relaxation and search for lower states, in the DFT code, 3 runs (300 atoms): 251 to 369 s each on 16 vCPUs (Intel Xeon)."]}